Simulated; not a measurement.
{"title": "Ordered monolayers of R–PO(OH)₂ (R = biphenyl-4-yl) on bare Al(111)", "method": "Plane-wave PAW DFT in VASP 6.6.1, at 0 K with no vibrations. rev-vdW-DF2 relaxed the structures, and r²SCAN+rVV10, optB88-vdW and BEEF-vdW are single points on those. The three vdW-DFs use VASP's recommended PAW datasets at 500 eV, and r²SCAN+rVV10 harder ones at 600 eV. The single points have real-space projectors, a dipole correction and on a metal a finer mesh of k-points than the relaxations. Smearing is Gaussian, of 0.15 eV on a metal and otherwise 0.03, and energies are extrapolated to none. At each density, rigid molecules with extended chains were packed from random starts, the learned potential PET-MAD-S with D3 relaxed and varied the best of those, and DFT relaxed the lowest few. The free molecule is the lowest of up to four conformers, with its chain extended. A second search on the potential began from the lowest arrangements of the heads and their protons that it had found with ethyl tails.", "known_errors": "This kind of calculation missed our marks against measured monolayers, each of which was compared at its measured density, or else at the one with the lowest energy per molecule. For 33 layers the change of work function was off by 0.5 to 0.6 eV (69 to 87%, by the functional), mostly too negative, which is about as poor as guessing one value. Only 8 of those were measured from a clean face, and there rev-vdW-DF2 was off by 0.4 eV (56%). The tilts of 22 were off by 23° (109%), mostly too large. The thicknesses of 13 were off by 18%, and the densities of 18 by 19%, both mostly too small. The energies are unchecked. A second, harder search of 55 random layers found a packing over 0.1 eV lower for 3 of them, by up to 0.3 eV (16%). It moved their changes of work function, which depend strongly on the packing, by about 0.14 eV (12%) on average, and by up to 1.6 eV. Finer k-points moved 16 layers' energies by at most 0.02 eV (0.3% on average). The layer is a perfect crystal with at most three molecules in its cell, on a flat face. So small a cell can space the heads unevenly, which overstates a layer's crowding. A real layer has disordered chains, domains and pinholes, and may rebuild the face, as thiolates do on Cu, Ag and Au by binding adatoms. The search started from the stated form of the head, with acidic protons free to move, so another form may be lower. No barrier to forming the layer, or to its falling apart, was calculated. The energies leave out the entropy that a gas loses on binding, and any solvent, so they don't by themselves say which density forms. ", "face": {"name": "bare Al(111)", "made": "The slab was cut from the bulk crystal, with 4 atomic layers. The lowest 2 are held at the bulk's places. It keeps the lattice constants of r²SCAN+rVV10, and was relaxed again in each layer's own cell.", "known_error": "This slab is thin: in single points with six more planes, three layers bound 0.05 to 0.14 eV (3 to 4%) more weakly, and their changes of work function were up to 0.1 eV (8%) more negative."}, "molecule": {"formula": "C₁₂H₁₁O₃P", "smiles": "OP(=O)(O)c1ccc(cc1)c1ccccc1", "R": "biphenyl-4-yl"}, "equation": "R–PO(OH)₂ → RPO₃H* + ½ H₂", "notation": "* marks what is on the face, and a negative energy is downhill from the clean face and the gas. A tilt is from the face's normal, and the thickness runs from the clean face's highest atom to each molecule's highest, both other than H, and is averaged over the cell's molecules. The change of work function is that of the vacuum level over the face, against that under the slab.", "layers": [{"molecules_per_nm²": 4.84, "area_per_molecule_Å²": 20.7, "molecules_in_the_cell": 2, "k_points": "5×8", "energy_of_the_equation_per_molecule_eV": {"rev-vdW-DF2": -2.96, "r²SCAN+rVV10": -3.02, "optB88-vdW": -3.42, "BEEF-vdW": -2.34}, "energy_per_area_in_rev-vdW-DF2_eV_per_nm²": -14.3, "change_of_work_function_eV": {"rev-vdW-DF2": -2.11, "r²SCAN+rVV10": -2.31, "optB88-vdW": -2.05, "BEEF-vdW": -2.08}, "work_function_of_the_clean_slab_eV": {"rev-vdW-DF2": 4.26, "r²SCAN+rVV10": 4.17, "optB88-vdW": 4.23, "BEEF-vdW": 4.29}, "tilt_of_each_tail_degrees": [9, 8], "thickness_Å": 11.6, "each_molecule's_bonds_to_the_face_Å": ["O–Al 1.94, O–Al 2.01", "O–Al 1.93, O–Al 2.01"], "packings_relaxed_with_the_potential": 239, "DFT's_other_packings_above_it_eV_per_molecule": [0.06, 0.09]}, {"molecules_per_nm²": 4.15, "area_per_molecule_Å²": 24.1, "molecules_in_the_cell": 2, "k_points": "6×6", "energy_of_the_equation_per_molecule_eV": {"rev-vdW-DF2": -3.08, "r²SCAN+rVV10": -3.13, "optB88-vdW": -3.5, "BEEF-vdW": -2.57}, "energy_per_area_in_rev-vdW-DF2_eV_per_nm²": -12.8, "change_of_work_function_eV": {"rev-vdW-DF2": -1.79, "r²SCAN+rVV10": -1.98, "optB88-vdW": -1.72, "BEEF-vdW": -1.74}, "work_function_of_the_clean_slab_eV": {"rev-vdW-DF2": 4.24, "r²SCAN+rVV10": 4.17, "optB88-vdW": 4.22, "BEEF-vdW": 4.28}, "tilt_of_each_tail_degrees": [33, 9], "thickness_Å": 11.1, "each_molecule's_bonds_to_the_face_Å": ["O–Al 1.88", "O–Al 1.91, O–Al 1.95, O–Al 1.99"], "packings_relaxed_with_the_potential": 239, "DFT's_other_packings_above_it_eV_per_molecule": [0.0, 0.16, 0.18], "doubts": ["Some of these results are doubtful; see the notes after them."], "notes_on_the_results": {"doubts": ["A proton has passed between the cell's heads, which hold 0 and 2 acidic H, so the equation gives only their average form."]}}, {"molecules_per_nm²": 3.63, "area_per_molecule_Å²": 27.6, "molecules_in_the_cell": 1, "k_points": "7×8", "energy_of_the_equation_per_molecule_eV": {"rev-vdW-DF2": -3.15, "r²SCAN+rVV10": -3.16, "optB88-vdW": -3.57, "BEEF-vdW": -2.81}, "energy_per_area_in_rev-vdW-DF2_eV_per_nm²": -11.4, "change_of_work_function_eV": {"rev-vdW-DF2": -1.68, "r²SCAN+rVV10": -1.85, "optB88-vdW": -1.63, "BEEF-vdW": -1.63}, "work_function_of_the_clean_slab_eV": {"rev-vdW-DF2": 4.25, "r²SCAN+rVV10": 4.17, "optB88-vdW": 4.23, "BEEF-vdW": 4.29}, "tilt_of_each_tail_degrees": [34], "thickness_Å": 10.3, "each_molecule's_bonds_to_the_face_Å": ["O–Al 1.90, O–Al 1.96"], "packings_relaxed_with_the_potential": 238, "DFT's_other_packings_above_it_eV_per_molecule": [0.19]}], "between_the_densities": {"molecules_per_nm²_with_the_lowest_energy_per_molecule": {"rev-vdW-DF2": 3.63, "r²SCAN+rVV10": 3.63, "optB88-vdW": 3.63, "BEEF-vdW": 3.63}, "one_density_is_within_0.05_eV_of_the_lowest_in_every_method": true, "energy_of_each_added_molecule_eV": {"from 3.63 to 4.15 per nm²": {"rev-vdW-DF2": -2.6, "r²SCAN+rVV10": -2.9, "optB88-vdW": -3.0, "BEEF-vdW": -0.9}, "from 4.15 to 4.84 per nm²": {"rev-vdW-DF2": -2.3, "r²SCAN+rVV10": -2.4, "optB88-vdW": -2.9, "BEEF-vdW": -0.9}}, "note": "An added molecule's energy is a small difference between two layers, which magnifies their errors several times."}, "structure_of_one_layer": {"molecules_per_nm²": 4.15, "cell_Å": [[-5.641, -4.885, 0.0], [1.41, -7.327, 0.0], [0.0, 0.0, 36.0]], "atoms_Å": ["Al 0.00 -3.26 1.00 held", "Al -4.23 -8.96 3.30 held", "Al -2.86 -9.80 5.60", "Al -2.82 -3.32 7.84", "Al 0.00 -8.14 1.00 held", "Al 0.00 -1.63 3.30 held", "Al -4.27 -7.32 5.64", "Al -2.83 -8.17 7.84", "Al -4.23 -5.70 1.00 held", "Al -2.82 -6.51 3.30 held", "Al -1.39 -7.36 5.61", "Al -0.08 -8.16 8.24", "Al -4.23 -10.58 1.00 held", "Al -4.23 -4.07 3.30 held", "Al -2.85 -4.92 5.59", "Al -1.40 -5.76 7.92", "Al -2.82 -3.26 1.00 held", "Al -1.41 -4.07 3.30 held", "Al 0.01 -4.88 5.64", "Al -4.19 -10.61 8.22", "Al -2.82 -8.14 1.00 held", "Al -1.41 -8.96 3.30 held", "Al -1.39 -2.44 5.64", "Al -0.03 -3.37 8.22", "Al -1.41 -5.70 1.00 held", "Al 0.00 -6.51 3.30 held", "Al -0.02 -0.01 5.71", "Al -4.19 -5.75 8.16", "O -3.36 -3.92 11.40", "P -4.51 -2.85 11.27", "O -5.43 -3.13 10.10", "O -3.76 -1.47 11.26", "C -5.51 -2.85 12.74", "C -4.90 -2.92 14.00", "C -5.67 -2.86 15.15", "C -7.07 -2.71 15.10", "C -7.67 -2.69 13.82", "C -6.91 -2.76 12.66", "C -7.85 -2.52 16.34", "C -9.11 -1.89 16.31", "C -9.81 -1.62 17.49", "C -9.26 -1.97 18.73", "C -8.03 -2.61 18.77", "C -7.33 -2.88 17.60", "H -2.86 -1.38 10.80", "H -3.81 -2.99 14.07", "H -5.17 -2.87 16.12", "H -8.76 -2.60 13.72", "H -7.40 -2.71 11.68", "H -9.55 -1.59 15.36", "H -10.78 -1.12 17.45", "H -9.81 -1.75 19.65", "H -7.59 -2.90 19.73", "H -6.37 -3.39 17.66", "O -5.68 -8.06 10.12", "P -5.68 -6.62 10.66", "O -6.99 -5.89 10.21", "O -4.41 -5.88 10.09", "C -5.51 -6.57 12.44", "C -6.59 -6.37 13.31", "C -6.39 -6.41 14.69", "C -5.12 -6.64 15.24", "C -4.04 -6.78 14.35", "C -4.23 -6.75 12.98", "C -4.91 -6.75 16.71", "C -3.77 -7.40 17.23", "C -3.58 -7.53 18.60", "C -4.51 -7.00 19.49", "C -5.64 -6.34 19.00", "C -5.84 -6.22 17.62", "H -3.65 -4.79 10.94", "H -7.60 -6.19 12.92", "H -7.26 -6.29 15.35", "H -3.03 -6.91 14.74", "H -3.37 -6.89 12.31", "H -3.04 -7.84 16.55", "H -2.69 -8.04 18.97", "H -4.35 -7.09 20.57", "H -6.37 -5.92 19.69", "H -6.72 -5.70 17.26"]}, "run_times": ["rev-vdW-DF2 relaxation of a molecule in VASP, with the learned potential PET-MAD-S choosing the steps, 3 runs (27 atoms): 525 to 1,001 s each on 32 vCPUs (AMD EPYC).", "single points of a molecule in VASP, in rev-vdW-DF2, optB88-vdW, BEEF-vdW (27 atoms): 571 s on 32 vCPUs (AMD EPYC).", "single points of a molecule in VASP, in r²SCAN+rVV10 (27 atoms): 366 s on 32 vCPUs (AMD EPYC).", "rev-vdW-DF2 relaxation of a molecule in VASP, with the learned potential PET-MAD-S choosing the steps (2 atoms): 160 s on 8 vCPUs (AMD EPYC).", "single points of a molecule in VASP, in rev-vdW-DF2, optB88-vdW, BEEF-vdW (2 atoms): 206 s on 8 vCPUs (AMD EPYC).", "single points of a molecule in VASP, in r²SCAN+rVV10 (2 atoms): 183 s on 8 vCPUs (AMD EPYC).", "search over packings with the learned potential PET-MAD-S and D3, 12 runs (48 to 80 atoms): 287 to 551 s each on 32 vCPUs (AMD EPYC, Intel Xeon).", "rev-vdW-DF2 relaxation in VASP, with the learned potential PET-MAD-S choosing the steps, 7 runs (76 to 80 atoms): 698 to 2,542 s each on 32 vCPUs (AMD EPYC, Intel Xeon).", "rev-vdW-DF2 relaxation in VASP, with the learned potential PET-MAD-S choosing the steps, 13 runs (16 to 42 atoms): 255 to 1,222 s each on 16 vCPUs (AMD EPYC, Intel Xeon).", "single points in VASP, in rev-vdW-DF2, optB88-vdW, BEEF-vdW, 4 runs (76 to 80 atoms): 1,515 to 1,964 s each on 32 vCPUs (AMD EPYC, Intel Xeon).", "single points in VASP, in rev-vdW-DF2, optB88-vdW, BEEF-vdW, 6 runs (16 to 42 atoms): 394 to 1,048 s each on 16 vCPUs (AMD EPYC, Intel Xeon).", "single points in VASP, in r²SCAN+rVV10, 6 runs (16 to 80 atoms): 643 to 2,831 s each on 32 vCPUs (AMD EPYC, Intel Xeon).", "single points in VASP, in rev-vdW-DF2, with spin, 2 runs (76 to 80 atoms): 814 to 1,238 s each on 32 vCPUs (AMD EPYC).", "search over packings with the learned potential PET-MAD-S and D3, 6 runs (28 to 42 atoms): 154 to 332 s each on 16 vCPUs (AMD EPYC, Intel Xeon).", "single points in VASP, in rev-vdW-DF2, with spin (42 atoms): 397 s on 16 vCPUs (AMD EPYC)."]}